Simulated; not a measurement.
{"formula": "BaGa2O4", "space_group": "Cmc2_1", "property": "infrared spectrum", "method": {"name": "r²SCAN, from the harmonic vibrations at Γ and the Born charges", "program": "dft", "known_error": "In our tests of r²SCAN on 200 measured infrared and Raman lines of 41 crystals, half of the frequencies were within 1.6% and nine in ten within 7%, soft ones worst, but no intensity was compared with a measurement."}, "notes": ["By symmetry, the optical modes are 19A2, seen in Raman spectra alone; and 22A1 + 18B1 + 22B2, seen in both Raman and infrared spectra.", "Only a few kinds of bond are examined in naming a mode's motion, so it may also stretch others.", "The lines are at their harmonic, transverse frequencies. Stability away from Γ wasn't calculated. Intensities are areas, averaged over directions and for a mole of the formula as it's written. A relative one has the largest as 100, and is null where symmetry forbids the line. Brackets give the direction of the field that is absorbed. Only the main shares of the kinetic energy are given.", "The remaining notes are on the crystal's structure and ground state.", "The gap in r²SCAN is typically 20 to 30% too narrow, by our tests."], "structure": {"cell": {"a": 8.51, "b": 18.835, "c": 5.337}, "sites": [["Ba", "4a", 0, 0.1195, 0], ["Ba", "4a", 0, 0.37, 0.4643], ["Ga", "8b", 0.2042, 0.2102, 0.4728], ["Ga", "8b", 0.216, 0.0442, 0.4935], ["O", "4a", 0, 0.0525, 0.4845], ["O", "4a", 0, 0.2205, 0.3655], ["O", "8b", 0.2101, 0.3732, 0.8515], ["O", "8b", 0.2116, 0.2107, 0.818], ["O", "8b", 0.2243, 0.4635, 0.324]], "relaxed_in": "r²SCAN", "starting_structure": "a guess, made by putting other elements into another crystal's structure, and relaxing or resizing it with learned potentials"}, "values": {"infrared_active_lines": 62, "strongest_line_cm-1": 654, "its_intensity_km_per_mol": 487, "total_intensity_km_per_mol": 3821, "highest_polar_longitudinal_frequency_cm-1": 834, "lines": [{"frequency_cm-1": 70, "symmetry": "B2 (∥ b)", "relative_intensity": 0, "raman_active": true, "kinetic_energy": "Ba 96%"}, {"frequency_cm-1": 77, "symmetry": "A1 (∥ c)", "relative_intensity": 3, "raman_active": true, "kinetic_energy": "Ba 85%"}, {"frequency_cm-1": 78, "symmetry": "A2", "relative_intensity": null, "raman_active": true, "kinetic_energy": "Ba 71%, O 15%"}, {"frequency_cm-1": 82, "symmetry": "B1 (∥ a)", "relative_intensity": 0, "raman_active": true, "kinetic_energy": "Ga 60%, O 35%"}, {"frequency_cm-1": 83, "symmetry": "A1 (∥ c)", "relative_intensity": 0, "raman_active": true, "kinetic_energy": "Ba 80%"}, {"frequency_cm-1": 85, "symmetry": "B2 (∥ b)", "relative_intensity": 0, "raman_active": true, "kinetic_energy": "Ba 80%"}, {"frequency_cm-1": 91, "symmetry": "A2", "relative_intensity": null, "raman_active": true, "kinetic_energy": "Ga 47%, O 27%, Ba 26%"}, {"frequency_cm-1": 93, "symmetry": "B2 (∥ b)", "relative_intensity": 0, "raman_active": true, "kinetic_energy": "Ba 90%"}, {"frequency_cm-1": 95, "symmetry": "A1 (∥ c)", "relative_intensity": 0, "raman_active": true, "kinetic_energy": "Ba 76%"}, {"frequency_cm-1": 99, "symmetry": "A1 (∥ c)", "relative_intensity": 0, "raman_active": true, "kinetic_energy": "Ga 55%, O 33%"}, {"frequency_cm-1": 99, "symmetry": "B1 (∥ a)", "relative_intensity": 5, "raman_active": true, "kinetic_energy": "Ga 44%, O 33%, Ba 23%"}, {"frequency_cm-1": 105, "symmetry": "A2", "relative_intensity": null, "raman_active": true, "kinetic_energy": "Ba 60%, Ga 32%"}, {"frequency_cm-1": 106, "symmetry": "B1 (∥ a)", "relative_intensity": 0, "raman_active": true, "kinetic_energy": "Ba 52%, Ga 36%"}, {"frequency_cm-1": 113, "symmetry": "B1 (∥ a)", "relative_intensity": 16, "raman_active": true, "kinetic_energy": "Ga 41%, Ba 39%, O 20%"}, {"frequency_cm-1": 117, "symmetry": "B2 (∥ b)", "relative_intensity": 19, "raman_active": true, "kinetic_energy": "O 61%, Ba 29%"}, {"frequency_cm-1": 117, "symmetry": "A1 (∥ c)", "relative_intensity": 13, "raman_active": true, "kinetic_energy": "Ba 61%, O 21%, Ga 18%"}, {"frequency_cm-1": 122, "symmetry": "B2 (∥ b)", "relative_intensity": 5, "raman_active": true, "kinetic_energy": "Ba 41%, O 39%, Ga 20%"}, {"frequency_cm-1": 124, "symmetry": "A2", "relative_intensity": null, "raman_active": true, "kinetic_energy": "Ga 74%, O 21%"}, {"frequency_cm-1": 139, "symmetry": "A1 (∥ c)", "relative_intensity": 0, "raman_active": true, "kinetic_energy": "O 52%, Ga 35%"}, {"frequency_cm-1": 141, "symmetry": "A2", "relative_intensity": null, "raman_active": true, "kinetic_energy": "Ga 68%, O 16%, Ba 16%"}, {"frequency_cm-1": 146, "symmetry": "B1 (∥ a)", "relative_intensity": 4, "raman_active": true, "kinetic_energy": "Ga 46%, Ba 34%, O 20%"}, {"frequency_cm-1": 155, "symmetry": "A1 (∥ c)", "relative_intensity": 7, "raman_active": true, "kinetic_energy": "O 67%, Ga 18%, Ba 15%"}, {"frequency_cm-1": 155, "symmetry": "A2", "relative_intensity": null, "raman_active": true, "kinetic_energy": "Ga 64%, O 20%, Ba 17%"}, {"frequency_cm-1": 169, "symmetry": "B2 (∥ b)", "relative_intensity": 2, "raman_active": true, "kinetic_energy": "O 62%, Ga 29%"}, {"frequency_cm-1": 177, "symmetry": "B2 (∥ b)", "relative_intensity": 0, "raman_active": true, "kinetic_energy": "O 66%, Ga 31%"}, {"frequency_cm-1": 181, "symmetry": "A1 (∥ c)", "relative_intensity": 3, "raman_active": true, "kinetic_energy": "O 78%, Ga 20%"}, {"frequency_cm-1": 186, "symmetry": "B2 (∥ b)", "relative_intensity": 1, "raman_active": true, "kinetic_energy": "O 54%, Ga 41%"}, {"frequency_cm-1": 202, "symmetry": "A1 (∥ c)", "relative_intensity": 0, "raman_active": true, "kinetic_energy": "Ga 46%, O 46%"}, {"frequency_cm-1": 206, "symmetry": "A2", "relative_intensity": null, "raman_active": true, "kinetic_energy": "O 84%, Ga 15%"}, {"frequency_cm-1": 210, "symmetry": "B2 (∥ b)", "relative_intensity": 9, "raman_active": true, "kinetic_energy": "O 69%, Ga 31%"}, {"frequency_cm-1": 212, "symmetry": "B1 (∥ a)", "relative_intensity": 1, "raman_active": true, "kinetic_energy": "O 67%, Ga 29%"}, {"frequency_cm-1": 218, "symmetry": "A1 (∥ c)", "relative_intensity": 0, "raman_active": true, "kinetic_energy": "O 72%, Ga 26%"}, {"frequency_cm-1": 226, "symmetry": "A2", "relative_intensity": null, "raman_active": true, "kinetic_energy": "O 68%, Ga 31%"}, {"frequency_cm-1": 237, "symmetry": "A2", "relative_intensity": null, "raman_active": true, "kinetic_energy": "O 78%, Ga 21%"}, {"frequency_cm-1": 241, "symmetry": "B1 (∥ a)", "relative_intensity": 3, "raman_active": true, "kinetic_energy": "Ga 66%, O 34%"}, {"frequency_cm-1": 243, "symmetry": "A1 (∥ c)", "relative_intensity": 26, "raman_active": true, "kinetic_energy": "Ga 58%, O 42%"}, {"frequency_cm-1": 245, "symmetry": "B2 (∥ b)", "relative_intensity": 4, "raman_active": true, "kinetic_energy": "Ga 51%, O 45%"}, {"frequency_cm-1": 248, "symmetry": "B1 (∥ a)", "relative_intensity": 14, "raman_active": true, "kinetic_energy": "O 78%, Ga 22%"}, {"frequency_cm-1": 248, "symmetry": "B2 (∥ b)", "relative_intensity": 10, "raman_active": true, "kinetic_energy": "Ga 56%, O 44%"}, {"frequency_cm-1": 254, "symmetry": "A2", "relative_intensity": null, "raman_active": true, "kinetic_energy": "Ga 65%, O 33%"}, {"frequency_cm-1": 258, "symmetry": "B1 (∥ a)", "relative_intensity": 0, "raman_active": true, "kinetic_energy": "Ga 73%, O 26%"}, {"frequency_cm-1": 260, "symmetry": "B2 (∥ b)", "relative_intensity": 2, "raman_active": true, "kinetic_energy": "Ga 80%, O 20%"}, {"frequency_cm-1": 270, "symmetry": "A2", "relative_intensity": null, "raman_active": true, "kinetic_energy": "Ga 73%, O 26%"}, {"frequency_cm-1": 274, "symmetry": "A1 (∥ c)", "relative_intensity": 5, "raman_active": true, "kinetic_energy": "O 62%, Ga 35%"}, {"frequency_cm-1": 281, "symmetry": "A1 (∥ c)", "relative_intensity": 4, "raman_active": true, "kinetic_energy": "O 56%, Ga 43%"}, {"frequency_cm-1": 295, "symmetry": "B1 (∥ a)", "relative_intensity": 31, "raman_active": true, "kinetic_energy": "O 56%, Ga 42%"}, {"frequency_cm-1": 305, "symmetry": "A1 (∥ c)", "relative_intensity": 2, "raman_active": true, "kinetic_energy": "O 66%, Ga 33%"}, {"frequency_cm-1": 308, "symmetry": "B2 (∥ b)", "relative_intensity": 7, "raman_active": true, "kinetic_energy": "O 75%, Ga 24%"}, {"frequency_cm-1": 322, "symmetry": "B2 (∥ b)", "relative_intensity": 19, "raman_active": true, "kinetic_energy": "O 73%, Ga 26%"}, {"frequency_cm-1": 333, "symmetry": "A1 (∥ c)", "relative_intensity": 3, "raman_active": true, "kinetic_energy": "O 68%, Ga 32%"}, {"frequency_cm-1": 350, "symmetry": "B2 (∥ b)", "relative_intensity": 8, "raman_active": true, "kinetic_energy": "O 83%, Ga 17%"}, {"frequency_cm-1": 380, "symmetry": "A1 (∥ c)", "relative_intensity": 21, "raman_active": true, "kinetic_energy": "O 72%, Ga 27%"}, {"frequency_cm-1": 409, "symmetry": "B2 (∥ b)", "relative_intensity": 4, "raman_active": true, "kinetic_energy": "O 56%, Ga 43%"}, {"frequency_cm-1": 459, "symmetry": "A2", "relative_intensity": null, "raman_active": true, "kinetic_energy": "O 90%", "motion": "stretches Ga–O"}, {"frequency_cm-1": 470, "symmetry": "B1 (∥ a)", "relative_intensity": 70, "raman_active": true, "kinetic_energy": "O 86%", "motion": "stretches Ga–O"}, {"frequency_cm-1": 484, "symmetry": "A1 (∥ c)", "relative_intensity": 13, "raman_active": true, "kinetic_energy": "O 89%", "motion": "stretches Ga–O"}, {"frequency_cm-1": 503, "symmetry": "A2", "relative_intensity": null, "raman_active": true, "kinetic_energy": "O 77%, Ga 23%", "motion": "stretches Ga–O"}, {"frequency_cm-1": 507, "symmetry": "B1 (∥ a)", "relative_intensity": 12, "raman_active": true, "kinetic_energy": "O 77%, Ga 23%", "motion": "stretches Ga–O"}, {"frequency_cm-1": 512, "symmetry": "A1 (∥ c)", "relative_intensity": 63, "raman_active": true, "kinetic_energy": "O 77%, Ga 23%", "motion": "stretches Ga–O"}, {"frequency_cm-1": 513, "symmetry": "B2 (∥ b)", "relative_intensity": 59, "raman_active": true, "kinetic_energy": "O 78%, Ga 22%", "motion": "stretches Ga–O"}, {"frequency_cm-1": 517, "symmetry": "B1 (∥ a)", "relative_intensity": 8, "raman_active": true, "kinetic_energy": "O 76%, Ga 24%", "motion": "stretches Ga–O"}, {"frequency_cm-1": 525, "symmetry": "A2", "relative_intensity": null, "raman_active": true, "kinetic_energy": "O 77%, Ga 23%", "motion": "stretches Ga–O"}, {"frequency_cm-1": 536, "symmetry": "A1 (∥ c)", "relative_intensity": 12, "raman_active": true, "kinetic_energy": "O 84%, Ga 16%", "motion": "stretches Ga–O"}, {"frequency_cm-1": 541, "symmetry": "B2 (∥ b)", "relative_intensity": 21, "raman_active": true, "kinetic_energy": "O 80%, Ga 20%", "motion": "stretches Ga–O"}, {"frequency_cm-1": 574, "symmetry": "B2 (∥ b)", "relative_intensity": 0, "raman_active": true, "kinetic_energy": "O 80%, Ga 20%", "motion": "stretches Ga–O"}, {"frequency_cm-1": 654, "symmetry": "B2 (∥ b)", "relative_intensity": 100, "raman_active": true, "kinetic_energy": "O 89%", "motion": "stretches Ga–O"}, {"frequency_cm-1": 655, "symmetry": "B1 (∥ a)", "relative_intensity": 23, "raman_active": true, "kinetic_energy": "O 90%", "motion": "stretches Ga–O"}, {"frequency_cm-1": 657, "symmetry": "A2", "relative_intensity": null, "raman_active": true, "kinetic_energy": "O 89%", "motion": "stretches Ga–O"}, {"frequency_cm-1": 658, "symmetry": "A1 (∥ c)", "relative_intensity": 8, "raman_active": true, "kinetic_energy": "O 88%", "motion": "stretches Ga–O"}, {"frequency_cm-1": 660, "symmetry": "B1 (∥ a)", "relative_intensity": 0, "raman_active": true, "kinetic_energy": "O 88%", "motion": "stretches Ga–O"}, {"frequency_cm-1": 663, "symmetry": "A2", "relative_intensity": null, "raman_active": true, "kinetic_energy": "O 88%", "motion": "stretches Ga–O"}, {"frequency_cm-1": 668, "symmetry": "A1 (∥ c)", "relative_intensity": 79, "raman_active": true, "kinetic_energy": "O 89%", "motion": "stretches Ga–O"}, {"frequency_cm-1": 669, "symmetry": "B1 (∥ a)", "relative_intensity": 11, "raman_active": true, "kinetic_energy": "O 92%", "motion": "stretches Ga–O"}, {"frequency_cm-1": 687, "symmetry": "A2", "relative_intensity": null, "raman_active": true, "kinetic_energy": "O 92%", "motion": "stretches Ga–O"}, {"frequency_cm-1": 714, "symmetry": "A1 (∥ c)", "relative_intensity": 0, "raman_active": true, "kinetic_energy": "O 90%", "motion": "stretches Ga–O"}, {"frequency_cm-1": 717, "symmetry": "B2 (∥ b)", "relative_intensity": 0, "raman_active": true, "kinetic_energy": "O 97%", "motion": "stretches Ga–O"}, {"frequency_cm-1": 738, "symmetry": "B2 (∥ b)", "relative_intensity": 1, "raman_active": true, "kinetic_energy": "O 93%", "motion": "stretches Ga–O"}, {"frequency_cm-1": 779, "symmetry": "B1 (∥ a)", "relative_intensity": 9, "raman_active": true, "kinetic_energy": "O 97%", "motion": "stretches Ga–O"}, {"frequency_cm-1": 783, "symmetry": "A2", "relative_intensity": null, "raman_active": true, "kinetic_energy": "O 97%", "motion": "stretches Ga–O"}, {"frequency_cm-1": 797, "symmetry": "A2", "relative_intensity": null, "raman_active": true, "kinetic_energy": "O 93%", "motion": "stretches Ga–O"}, {"frequency_cm-1": 805, "symmetry": "B1 (∥ a)", "relative_intensity": 40, "raman_active": true, "kinetic_energy": "O 94%", "motion": "stretches Ga–O"}]}, "ground_state": {"method": "r²SCAN", "program": "dft", "energy_above_hull_meV_per_atom": 0, "magnetic_order": "none"}, "notes_on_the_results": {"notes": ["The Born charges, as means over directions and each element's atoms, are 2.67 for Ba, 2.66 for Ga and −2.00 for O. A line's dipole needn't follow from the mean Born charges, since their principal values run from 2.31 to 3.32 for Ba and from −2.63 to −1.39 for O."]}, "run_times": {"this_property": ["r²SCAN DFPT Γ-point phonons, permittivity and Born charges with their ground state (28 atoms, 24 k-points, further k-points of its own for the field's response): 2.2 min on 16 vCPUs (AMD EPYC)."]}}